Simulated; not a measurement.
{"series": "Ordered monolayers: R = phenyl; bare Cu(100); 3.94 molecules per nm²", "what_changes": "the head", "about": "These values are gathered from the members' own records, and the series may have further members that aren't given here. A pair of members is compared in the methods that have both. The methods disagree on it if two put it in opposite orders, each by more than any stated margin, and it's otherwise too close to tell if one is within that margin. Signs are counted likewise. A percentage is null where the mean size is within the margin. Agreement between methods doesn't show that they're right.", "quantities": [{"quantity": "the energy of the equation, per molecule, in eV", "methods_and_checks": ["Plane-wave PAW DFT in VASP 6.6.1, at 0 K with no vibrations. rev-vdW-DF2 relaxed the structures, and r²SCAN+rVV10, optB88-vdW and BEEF-vdW are single points on those. These calculations missed our marks against measured monolayers, as their changes of work function are off by 69 to 87%, mostly too negative, and their energies are unchecked. A second, harder search of 55 random layers found a packing over 0.1 eV lower for 3 of them, by up to 0.3 eV (16%). It moved their changes of work function, which depend strongly on the packing, by about 0.14 eV (12%) on average, and by up to 1.6 eV."], "members": [{"member": "R–COOH → RCOO* + ½ H₂", "rev-vdW-DF2": -1.25, "r²SCAN+rVV10": -1.56, "optB88-vdW": -1.49, "BEEF-vdW": -0.9}, {"member": "R–C≡CH → RCC* + ½ H₂", "rev-vdW-DF2": -1.43, "r²SCAN+rVV10": -1.8, "optB88-vdW": -1.46, "BEEF-vdW": -0.85}, {"member": "R–NH₂ → RNH₂*", "note": "Not every molecule has a bond to the face, going by distances.", "rev-vdW-DF2": -0.91, "r²SCAN+rVV10": -1.05, "optB88-vdW": -1.08, "BEEF-vdW": -0.61}, {"member": "R–OH → RO* + ½ H₂", "note": "A ring has leant over, and binds the metal through its own carbons, so its values are unlike an upright layer's, which in BEEF-vdW is often the lower.", "rev-vdW-DF2": -0.81, "r²SCAN+rVV10": -1.09, "optB88-vdW": -0.99, "BEEF-vdW": -0.35}, {"member": "R–PO(OH)₂ → RPO₃* + H₂", "rev-vdW-DF2": -1.59, "r²SCAN+rVV10": -2.03, "optB88-vdW": -1.86, "BEEF-vdW": -1.14}, {"member": "R–PO(OH)₂ → RPO₃H* + ½ H₂", "rev-vdW-DF2": -2.04, "r²SCAN+rVV10": -2.39, "optB88-vdW": -2.29, "BEEF-vdW": -1.54}, {"member": "R–SH → RS* + ½ H₂", "rev-vdW-DF2": -1.78, "r²SCAN+rVV10": -2.07, "optB88-vdW": -1.85, "BEEF-vdW": -1.38}, {"member": "R–SO₃H → RSO₃* + ½ H₂", "rev-vdW-DF2": -1.65, "r²SCAN+rVV10": -2.03, "optB88-vdW": -1.91, "BEEF-vdW": -1.33}], "agreement": {"margin": 0.1, "all methods": {"on_each_member's_sign": {"agree": 8, "disagree": 0}, "on_each_pair's_order": {"agree": 23, "disagree": 0, "too_close_to_tell": 5}}, "r²SCAN+rVV10 against rev-vdW-DF2": {"on_each_member's_sign": {"agree": 8, "disagree": 0}, "on_each_pair's_order": {"agree": 24, "disagree": 0, "too_close_to_tell": 4}, "mean_difference": -0.32, "mean_absolute_difference_as_percent_of_the_mean_size": 22.3, "mean_absolute_difference_in_changes_between_members_as_percent_of_their_mean_size": 20.1}, "optB88-vdW against rev-vdW-DF2": {"on_each_member's_sign": {"agree": 8, "disagree": 0}, "on_each_pair's_order": {"agree": 23, "disagree": 0, "too_close_to_tell": 5}, "mean_difference": -0.184, "mean_absolute_difference_as_percent_of_the_mean_size": 12.8, "mean_absolute_difference_in_changes_between_members_as_percent_of_their_mean_size": 20.5}, "BEEF-vdW against rev-vdW-DF2": {"on_each_member's_sign": {"agree": 8, "disagree": 0}, "on_each_pair's_order": {"agree": 24, "disagree": 0, "too_close_to_tell": 4}, "mean_difference": 0.42, "mean_absolute_difference_as_percent_of_the_mean_size": 29.3, "mean_absolute_difference_in_changes_between_members_as_percent_of_their_mean_size": 22.6}}}, {"quantity": "the change of work function, in eV", "methods_and_checks": ["Plane-wave PAW DFT in VASP 6.6.1, at 0 K with no vibrations. rev-vdW-DF2 relaxed the structures, and r²SCAN+rVV10, optB88-vdW and BEEF-vdW are single points on those. These calculations missed our marks against measured monolayers, as their changes of work function are off by 69 to 87%, mostly too negative, and their energies are unchecked. A second, harder search of 55 random layers found a packing over 0.1 eV lower for 3 of them, by up to 0.3 eV (16%). It moved their changes of work function, which depend strongly on the packing, by about 0.14 eV (12%) on average, and by up to 1.6 eV."], "members": [{"member": "R–COOH → RCOO* + ½ H₂", "rev-vdW-DF2": -1.1, "r²SCAN+rVV10": -1.15, "optB88-vdW": -1.07, "BEEF-vdW": -0.94}, {"member": "R–C≡CH → RCC* + ½ H₂", "rev-vdW-DF2": -1.35, "r²SCAN+rVV10": -1.37, "optB88-vdW": -1.32, "BEEF-vdW": -1.22}, {"member": "R–NH₂ → RNH₂*", "note": "Not every molecule has a bond to the face, going by distances.", "rev-vdW-DF2": -1.16, "r²SCAN+rVV10": -1.2, "optB88-vdW": -1.13, "BEEF-vdW": -1.06}, {"member": "R–OH → RO* + ½ H₂", "note": "A ring has leant over, and binds the metal through its own carbons, so its values are unlike an upright layer's, which in BEEF-vdW is often the lower.", "rev-vdW-DF2": -0.55, "r²SCAN+rVV10": -0.55, "optB88-vdW": -0.5, "BEEF-vdW": -0.37}, {"member": "R–PO(OH)₂ → RPO₃* + H₂", "rev-vdW-DF2": -0.25, "r²SCAN+rVV10": -0.19, "optB88-vdW": -0.18, "BEEF-vdW": -0.01}, {"member": "R–PO(OH)₂ → RPO₃H* + ½ H₂", "rev-vdW-DF2": -1.77, "r²SCAN+rVV10": -1.83, "optB88-vdW": -1.74, "BEEF-vdW": -1.6}, {"member": "R–SH → RS* + ½ H₂", "rev-vdW-DF2": -1.46, "r²SCAN+rVV10": -1.5, "optB88-vdW": -1.39, "BEEF-vdW": -1.29}, {"member": "R–SO₃H → RSO₃* + ½ H₂", "rev-vdW-DF2": -2.0, "r²SCAN+rVV10": -2.09, "optB88-vdW": -1.96, "BEEF-vdW": -1.82}], "agreement": {"margin": 0.3, "all methods": {"on_each_member's_sign": {"agree": 7, "disagree": 0, "too_close_to_tell": 1}, "on_each_pair's_order": {"agree": 21, "disagree": 0, "too_close_to_tell": 7}}, "r²SCAN+rVV10 against rev-vdW-DF2": {"on_each_member's_sign": {"agree": 7, "disagree": 0, "too_close_to_tell": 1}, "on_each_pair's_order": {"agree": 21, "disagree": 0, "too_close_to_tell": 7}, "mean_difference": -0.03, "mean_absolute_difference_as_percent_of_the_mean_size": 3.7, "mean_absolute_difference_in_changes_between_members_as_percent_of_their_mean_size": 7.3}, "optB88-vdW against rev-vdW-DF2": {"on_each_member's_sign": {"agree": 7, "disagree": 0, "too_close_to_tell": 1}, "on_each_pair's_order": {"agree": 21, "disagree": 0, "too_close_to_tell": 7}, "mean_difference": 0.0438, "mean_absolute_difference_as_percent_of_the_mean_size": 3.6, "mean_absolute_difference_in_changes_between_members_as_percent_of_their_mean_size": 2.8}, "BEEF-vdW against rev-vdW-DF2": {"on_each_member's_sign": {"agree": 7, "disagree": 0, "too_close_to_tell": 1}, "on_each_pair's_order": {"agree": 21, "disagree": 0, "too_close_to_tell": 7}, "mean_difference": 0.166, "mean_absolute_difference_as_percent_of_the_mean_size": 13.8, "mean_absolute_difference_in_changes_between_members_as_percent_of_their_mean_size": 6.6}}}]}